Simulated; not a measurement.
{"formula": "Fr3AuSn4", "space_group": "Pmmn", "property": "Bader charges", "method": {"name": "r²SCAN, with Bader's analysis of the density", "program": "our DFT code", "known_error": "In our tests on over 100 crystals, our DFT code's and VASP's mean charges of an element differed by 0.01 e in the median, and by about 0.3 e at most, in perchlorates, where our DFT code's match a calculation with all the electrons."}, "notes": ["A Bader charge is not an oxidation state: in a salt it's usually smaller, and in an alloy it also counts how the atoms share the space.", "Our own script averages the atoms' charges, and gives any maximum of the density on a bond between two like atoms of a non-metal or metalloid to those atoms.", "The values leave out spin–orbit coupling.", "The remaining notes are on the crystal's structure and ground state.", "Nearly all the compounds of Fr from which the hull is built are copies of like elements' compounds, so a missing competing phase is likelier than usual.", "In an intermetallic compound, boride, carbide or silicide of a transition metal, the gap in r²SCAN can be too wide as well as too narrow."], "values": {"mean_charges_e": {"Fr": 0.73, "Au": -0.85, "Sn": -0.33}, "mean_basin_volumes_Å3": {"Fr": 48.8, "Au": 33.9, "Sn": 44.2}}, "structure": {"origin_choice": 2, "cell": {"a": 7.718, "b": 14.175, "c": 6.68}, "sites": [["Fr", "2a", 0.25, 0.25, 0.0546], ["Fr", "4e", 0.25, 0.0109, 0.6626], ["Au", "2b", 0.25, 0.75, 0.8093], ["Sn", "4e", 0.25, 0.6412, 0.1611], ["Sn", "4f", 0.5501, 0.25, 0.5436]], "relaxed_in": "r²SCAN", "starting_structure": "a guess, made by putting other elements into another crystal's structure, with its cell estimated from like compounds, by learned potentials and a fit to DFT's volumes"}, "ground_state": {"method": "r²SCAN", "program": "our DFT code", "energy_above_hull_meV_per_atom": 0, "magnetic_order": "none"}, "notes_on_the_results": {"notes": ["The basins leave out 2% of the cell, where the density is under 0.001 electrons per bohr³."]}, "run_times": {"this_property": ["Our DFT code, r²SCAN single point with Bader charges (16 atoms, 60 k-points): 2.1 min on 4 vCPUs (Intel Xeon)."]}}